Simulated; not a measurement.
{"formula": "Fr3H2I", "space_group": "P-3m1", "property": "effective masses", "method": {"name": "r²SCAN+rVV10 without spin–orbit coupling or phonons, as the bare bands' conductivity masses, averaged over each edge's carriers at 300 K", "program": "The DFT code and BoltzTraP2 26.3.1", "known_error": "In our tests against HSE06 with spin–orbit coupling, r²SCAN's mean masses were 8% off for the electrons of 12 semiconductors and 13% off for the holes of nine, which were mostly too light."}, "notes": ["A carrier's mass is the harmonic mean over directions.", "The distance to the next band is the least at one k-point, among the states within 0.1 eV of the edge.", "Spin–orbit coupling on its heavy atoms can change the masses markedly.", "The remaining notes are on the crystal's structure and ground state.", "Nearly all the compounds of Fr from which the hull is built are copies of like elements' compounds, so a missing competing phase is likelier than usual.", "The gap in r²SCAN+rVV10 is typically 20 to 30% too narrow, by our tests."], "values": {"electron_mass_mₑ": 0.45, "electron_masses_by_direction_mₑ": {"in the ab plane": 0.48, "along c": 0.4}, "electron_density_of_states_mass_mₑ": 0.45, "effective_density_of_conduction_states_at_300_K_per_cm3": 7.5e+18, "conduction_bottom_at": "Γ", "distance_to_the_next_conduction_band_eV": 1.33, "hole_mass_mₑ": 1.4, "hole_masses_by_direction_mₑ": {"in the ab plane": 1.1, "along c": 2.7}, "hole_density_of_states_mass_mₑ": 2.7, "effective_density_of_valence_states_at_300_K_per_cm3": 1.1e+20, "valence_top_at": "M", "distance_to_the_next_valence_band_eV": 0.45}, "structure": {"cell": {"a": 4.837, "c": 12.076}, "sites": [["Fr", "1a", 0, 0, 0], ["Fr", "2d", "1/3", "2/3", 0.2836], ["H", "2d", "1/3", "2/3", 0.8578], ["I", "1b", 0, 0, 0.5]], "relaxed_in": "r²SCAN+rVV10", "starting_structure": "a guess, made by putting other elements into another crystal's structure, with its cell estimated from like compounds, by learned potentials and a fit to DFT's volumes"}, "ground_state": {"method": "r²SCAN+rVV10", "program": "dft", "energy_above_hull_meV_per_atom": 44, "magnetic_order": "none"}, "run_times": {"this_property": ["r²SCAN+rVV10 single point with band energies, 2 runs (6 atoms, 50 k-points): 30 s (bands at 22 k-points) and 49 s (bands at 31 k-points) on 4 vCPUs (Intel Xeon).", "r²SCAN+rVV10 single point with band energies, 4 runs (6 atoms, 50 k-points): from 9 s (bands at 320 k-points) to 23 s (bands at 202 k-points) on 16 vCPUs, summing to 70 s.", "BoltzTraP2, band interpolation and Boltzmann transport (6 atoms, 3 bands, 447 irreducible k-points): 11 s on 4 vCPUs (Intel Xeon).", "Together these used 25 vCPU-minutes."]}}